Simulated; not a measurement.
{"formula": "AlTiNbO6", "space_group": "P4_2nm", "property": "band gap", "method": {"name": "HSE06, without phonons or spin–orbit coupling, but for the values that name the coupling", "program": "dft", "known_error": "In our tests on 25 oxides of early transition metals to which it gave 2 to 4 eV, HSE06 missed the measured gap, mostly an edge of absorption, by 0.4 eV on average, and was usually too wide."}, "structure": {"cell": {"a": 4.578, "c": 8.86}, "sites": [["Al", "2a", 0, 0, 0], ["Ti", "2a", 0, 0, 0.3308], ["Nb", "2a", 0, 0, 0.666], ["O", "4c", 0.1913, 0.1913, 0.1625], ["O", "4c", 0.1953, 0.1953, 0.8384], ["O", "4c", 0.2006, 0.2006, 0.4989]], "relaxed_in": "r²SCAN", "starting_structure": "a guess, made by putting other elements into a known structure and scaling its cell"}, "values": {"band_gap_eV": 3.48, "gap_type": "direct", "valence_top_at": "Γ", "conduction_bottom_at": "Γ", "least_direct_gap_eV": 3.48, "band_gap_with_spin_orbit_eV": 3.48}, "ground_state": {"method": "r²SCAN", "program": "dft", "energy_above_hull_meV_per_atom": 36, "band_gap_eV": 2.36, "magnetic_order": "none"}, "notes_on_the_results": {"notes": ["Spin–orbit coupling doesn't change the gap in r²SCAN on this structure, and so is taken not to change HSE06's."]}, "run_times": {"this_property": ["HSE06 single point with band energies (18 atoms, 75 k-points, bands at 5 k-points): 23 s on 16 vCPUs (AMD EPYC).", "r²SCAN+SOC single point with band energies (18 atoms, 75 k-points, with a search for the band edges over many further k-points): 30 s on 16 vCPUs (AMD EPYC).", "Together these used 14 vCPU-minutes.", "Of these, the runs added for a study of the band edges with spin–orbit coupling (methods run: r²SCAN+SOC) used 8.0 vCPU-minutes.", "A calculation may also rest on runs that weren't added for it."]}}